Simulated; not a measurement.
{"formula": "LaRh6Sn4", "space_group": "P-6m2", "property": "plasma frequency and Fermi velocity", "method": {"name": "r²SCAN", "program": "The DFT code and BoltzTraP2 26.3.1", "known_error": "In our tests on 28 metals, its plasma frequencies missed the measured ones by 13% in the median and were mostly too high, most of all in the magnets Fe and FeSn, at 1.7 and 2.6 times the measured."}, "notes": ["BoltzTraP2 interpolated the bands from 228 irreducible k-points. The sums over the Fermi surface are at 300 K, without spin–orbit coupling. The plasma frequency is Drude's, unscreened. All electrons are taken to have one mean free path λ, which isn't calculated. Correlations that make electrons heavier are left out."], "structure": {"cell": {"a": 7.574, "c": 4.085}, "sites": [["La", "1a", 0, 0, 0], ["Rh", "3j", 0.5333, 0.4667, 0], ["Rh", "3k", 0.2026, 0.7974, 0.5], ["Sn", "1c", "1/3", "2/3", 0], ["Sn", "3k", 0.8024, 0.1976, 0.5]], "relaxed_in": "r²SCAN", "starting_structure": "a guess, made by putting other elements into another crystal's structure, and relaxing or resizing it with learned potentials"}, "values": {"plasma_frequency_eV": 3.19, "rms_fermi_velocity_1e5_m_per_s": 4.4, "resistivity_times_mean_free_path_1e-16_ohm_m2": 22.3, "lowest_plasma_frequency_eV": 3.15, "highest_plasma_frequency_eV": 3.28, "resistivity_times_mean_free_path_along_best_axis_1e-16_ohm_m2": 22.1, "resistivity_times_mean_free_path_along_worst_axis_1e-16_ohm_m2": 22.4}, "ground_state": {"method": "r²SCAN", "program": "dft", "energy_above_hull_meV_per_atom": 14, "magnetic_order": "none"}, "notes_on_the_results": {"notes": ["The plasma frequency is 3.15 eV in the ab plane and 3.28 along c, with a root mean square of 3.19. On their own k-mesh, these sums have 0.37 states per eV and atom at the Fermi level.", "The resistivity times λ is 22.4 × 10⁻¹⁶ Ω m² in the ab plane and 22.1 along c, with a harmonic mean of 22.3."]}, "run_times": {"this_property": ["r²SCAN single point with band energies (11 atoms, 270 k-points, bands at 49 k-points): 32 s on 4 vCPUs (AMD EPYC).", "r²SCAN single point with band energies, 4 runs (11 atoms, 270 k-points): from 16 s (bands at 108 k-points) to 36 s (bands at 320 k-points) on 16 vCPUs (AMD EPYC), summing to 1.9 min.", "BoltzTraP2, band interpolation and Boltzmann transport, 3 runs (11 atoms, 6 bands): from 3 s (49 irreducible k-points) to 3 s (228 irreducible k-points) on 4 vCPUs (AMD EPYC), summing to 9 s.", "Together these used 32 vCPU-minutes."]}}